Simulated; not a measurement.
{"formula": "Sc13Ni6In", "space_group": "R-3m", "property": "Bader charges", "method": {"name": "r²SCAN, with Bader's analysis of the density", "program": "our DFT code", "known_error": "In our tests on over 100 crystals, our DFT code's and VASP's mean charges of an element differed by 0.01 e in the median, and by about 0.3 e at most, in perchlorates, where our DFT code's match a calculation with all the electrons."}, "notes": ["A Bader charge is not an oxidation state: in a salt it's usually smaller, and in an alloy it also counts how the atoms share the space.", "Our own script averages the atoms' charges, and gives any maximum of the density on a bond between two like atoms of a non-metal or metalloid to those atoms.", "Electrons between the atoms, as in an electride, count as an atom's unless the density has a maximum there."], "caution": "Some of these results are doubtful; see the notes after them.", "structure": {"cell": {"a": 8.703, "c": 17.566}, "sites": [["Sc", "3a", 0, 0, 0], ["Sc", "18h", 0.126, 0.874, 0.2066], ["Sc", "18h", 0.1276, 0.8724, 0.6416], ["Ni", "18h", 0.1251, 0.8749, 0.8978], ["In", "3b", 0, 0, 0.5]], "relaxed_in": "r²SCAN", "starting_structure": "a guess, made by putting other elements into another crystal's structure, and relaxing or resizing it with learned potentials"}, "values": {"mean_charges_e": {"Sc": null, "Ni": -1.94, "In": -2.6}, "mean_basin_volumes_Å3": {"Sc": 14.0, "Ni": 24.3, "In": 40.9}, "electrons_outside_the_atoms_per_formula_unit": null}, "ground_state": {"method": "r²SCAN", "program": "our DFT code", "energy_above_hull_meV_per_atom": 0, "magnetic_order": "none"}, "notes_on_the_results": {"notes": ["The density has maxima away from the nuclei, whose 1.85 electrons per formula unit belong to no atom.", "Some are so faint that a small change of the density could remove them. Sc has +1.24 e with them and about +1.09 without, so its charge is not settled.", "The basins leave out 4% of the cell, where the density is under 0.001 electrons per bohr³ or belongs to no atom."]}, "run_times": {"this_property": ["Our DFT code, r²SCAN single point with Bader charges (20 atoms, 7×7×7 k-mesh): 35 s on 16 vCPUs (Intel Xeon)."]}}